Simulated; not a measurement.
{"formula": "TaNb6", "space_group": "I4/mmm", "property": "Bader charges", "method": {"name": "r²SCAN, with Bader's analysis of the density", "program": "our DFT code", "known_error": "In our tests on over 100 crystals, our DFT code's and VASP's mean charges of an element differed by 0.01 e in the median, and by about 0.3 e at most, in perchlorates, where our DFT code's match a calculation with all the electrons."}, "notes": ["Sites are numbered by element in the order of the structure's list, and are given only where an element's atoms differ by 0.05 e or more.", "A Bader charge is not an oxidation state: in a salt it's usually smaller, and in an alloy it also counts how the atoms share the space.", "Our own script averages the atoms' charges, and gives any maximum of the density on a bond between two like atoms of a non-metal or metalloid to those atoms.", "Electrons between the atoms, as in an electride, count as an atom's unless the density has a maximum there.", "The values leave out spin–orbit coupling."], "structure": {"cell": {"a": 3.3, "c": 23.161}, "sites": [["Ta", "2a", 0, 0, 0], ["Nb", "4e", 0, 0, 0.1428], ["Nb", "4e", 0, 0, 0.2857], ["Nb", "4e", 0, 0, 0.4282]], "relaxed_in": "r²SCAN", "starting_structure": "a guess, made by putting other elements into another crystal's structure, and relaxing or resizing it with learned potentials"}, "values": {"mean_charges_e": {"Ta": -0.12, "Nb": 0.02}, "charges_of_unlike_sites_e": {"Nb1": 0.01, "Nb2": 0.0, "Nb3": 0.05}, "mean_basin_volumes_Å3": {"Ta": 19.0, "Nb": 17.9}}, "ground_state": {"method": "r²SCAN", "program": "our DFT code", "energy_above_hull_meV_per_atom": 2, "magnetic_order": "none"}, "run_times": {"this_property": ["Our DFT code, r²SCAN single point with Bader charges (7 atoms, 675 k-points): 16 s on 4 vCPUs (AMD EPYC)."]}}